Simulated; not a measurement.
{"title": "Diffusion of Os through MoP, as an interstitial", "series": ["Guests in MoP, between the sites", "Os in conducting borides, oxides and phosphides, between the sites"], "method": "Plane-wave PAW DFT in our DFT code, in a neutral periodic cell of the ideal crystal, of fixed size, at 0 K, with no zero-point energy or spin–orbit coupling. The learned potential PET-OMat-S 1.0 proposed starting structures, and gives none of the values. r²SCAN relaxed them with quicker settings: a 2×2×2 k-mesh, a smearing of 0.2 eV, coarser grids, larger cores for a host's late metals, and plane waves that fade out around 390 eV. r²SCAN's energies are single points at those structures, on a 5×5×5 mesh (interpolated from a coarser one) with that cutoff at 570 eV and a search for lower electronic and magnetic states, and are extrapolated from a smearing of 0.1 eV to none. PBEsol, RPBE and optB86b-vdW gave single points on the coarse mesh, with spin only where r²SCAN has moments and with those structures stretched to each one's own lattice, and take r²SCAN's correction for the mesh.", "search": "The potential found 11 forms and tried 53 paths between them. r²SCAN then made 20 relaxations, screened the saddles that could matter by single points, and made 11 climbing-image elastic bands, from bent starts. No saddle's vibrations were calculated. The search lets the guest push out a host atom that stays near, but adds no other defect to the ideal crystal. This is diffusion through the perfect lattice, while in a real film grain boundaries are often much faster.", "definitions": "The migration barrier is the highest saddle of the lowest path found on which the guest can travel without end, over the defect's lowest form. The highest saddle over the guest's own element is the solution energy plus the barrier. The guest comes from hexagonal close-packed Os. A relaxation volume is by how much the defect would swell the crystal at a fixed shape (which the bulk modulus also assumes), and directions are on the conventional cell's three axes.", "known_errors": "Interstitials' barriers in compounds haven't been checked against measurements. In tests, a final mesh 1.6 times as dense moved 9 barriers by 0.01 eV on average (0.4% of their size, and 0.03 eV at most), and 21 vacancies' formation energies by 0.03 eV on average (1.4% of their size, and 0.13 eV at most). Cells of twice the size moved 14 barriers by 0.09 eV on average (3.0% of their size, and 0.39 eV at most), and 12 vacancies' formation energies by 0.07 eV on average (2.3% of their size, and 0.29 eV at most). VASP in our DFT code's place moved 7 barriers by 0.01 eV on average (0.3% of their size, and 0.02 eV at most), and 4 vacancies' formation energies by 0.01 eV on average (0.3% of their size, and 0.02 eV at most). The search can miss a lower path or form. Of 53 routes that a test searched again, twice as hard and with other potentials, 4 ended with a saddle or a resting form over 0.1 eV lower, and 2 with one that much higher, by up to 23% of the barrier. ", "host": {"name": "MoP", "structure": "WC type", "space_group": "P-6m2 (187)", "r²SCAN lattice constants, Å": [3.236, 3.236, 3.181], "r²SCAN bulk modulus, GPa": 233, "supercell": "128 sites, at least 12.73 Å from their images", "formation energy, eV per atom": {"r²SCAN": -0.71, "PBEsol": -0.76, "RPBE": -0.63, "optB86b-vdW": -0.69}, "r²SCAN mean Bader charges, e": {"Mo": 0.81, "P": -0.81}, "r²SCAN chemical potentials, in eV from the pure elements'": {"Mo-rich": {"Mo": 0.0, "P": -1.41}, "P-rich": {"Mo": -1.41, "P": 0.0}}}, "values": {"migration barrier, eV": {"r²SCAN": 1.33, "PBEsol": 1.38, "RPBE": 1.27, "optB86b-vdW": 1.31}, "solution energy, eV": {"r²SCAN": 6.69, "PBEsol": 6.81, "RPBE": 6.37, "optB86b-vdW": 6.61}, "highest saddle over the guest's own element, eV": {"r²SCAN": 8.02, "PBEsol": 8.19, "RPBE": 7.64, "optB86b-vdW": 7.92}, "directions": "That barrier is for travel within the (0 0 1) plane or any equivalent.", "migration barrier in all three dimensions, eV": {"r²SCAN": 1.63, "PBEsol": 1.77, "RPBE": 1.6, "optB86b-vdW": 1.65}, "agreement": "r²SCAN, PBEsol, RPBE and optB86b-vdW put the migration barrier from 1.27 to 1.38 eV, a spread of 8% of r²SCAN's value."}, "rates": {"about": "Each is log₁₀ of a rate in s⁻¹, as ν exp(−E/kT) with that functional's energy. ν is 2.6 THz, the frequency in a sine-shaped well of the limiting hop's r²SCAN height, length and mass. That leaves out the entropy and the number of equivalent hops, which can add two or more decades, and an error of 0.1 eV is 0.75 decades at 400 °C.", "one interstitial's passages over the highest saddle": {"100 °C": {"r²SCAN": -5.6, "PBEsol": -6.2, "RPBE": -4.8, "optB86b-vdW": -5.3}, "400 °C": {"r²SCAN": 2.4, "PBEsol": 2.1, "RPBE": 2.9, "optB86b-vdW": 2.6}, "800 °C": {"r²SCAN": 6.1, "PBEsol": 5.9, "RPBE": 6.4, "optB86b-vdW": 6.2}}}, "the lowest form, in r²SCAN": {"form": "The guest lies off the sites, 1.87 Å from the nearest.", "guest's nearest atoms' distances, Å": {"P": [2.15, 2.15, 2.15], "Mo": [2.62, 2.62, 2.62, 2.62, 2.63, 2.63]}, "guest's Bader charge, e": -0.85, "guest's Bader volume, Å³": 15.3, "guest's moment, μB": 0.0, "relaxation volume, Å³": 23.5, "atoms around the guest (x y z from it, Å)": "P 1.86 1.08 0.00; P -0.01 -2.15 0.00; P -1.86 1.07 0.00; Mo 1.77 -1.02 1.64; Mo 1.77 -1.02 -1.65; Mo 0.00 2.05 1.64; Mo 0.00 2.05 -1.64; Mo -1.77 -1.02 1.64; Mo -1.77 -1.02 -1.64"}, "the highest saddle, in r²SCAN": {"on a hop in which": "the guest moves 2.01 Å and an atom of Mo moves 1.47 Å", "guest's nearest atoms' distances, Å": {"P": [2.18, 2.25, 2.51, 2.72], "Mo": [2.23, 2.63, 2.73]}, "guest's Bader charge, e": -0.37, "guest's Bader volume, Å³": 15.8, "guest's moment, μB": 0.0, "relaxation volume, Å³": 25.4, "atoms around the guest (x y z from it, Å)": "P 0.65 1.65 -1.27; Mo 0.65 -1.58 1.43; P -1.21 -1.61 -1.00; P 0.51 1.15 2.17; Mo -1.11 2.30 0.62; P 2.09 -1.48 -0.92; Mo 0.53 -0.54 -2.63; Mo -2.78 -0.58 0.60; Mo 2.15 2.23 0.58; P -1.42 -1.66 2.31; P -2.72 1.32 -1.00"}, "path": {"about": "Energies here are r²SCAN's with the quicker settings, over form A, which is the lowest with the final ones. These hops can be repeated without end, and each round advances the guest by 3.24 Å along [1 1 0] on average.", "forms": {"A": {"energy, eV": 0.0, "form": "The guest lies off the sites, 1.87 Å from the nearest."}, "B": {"energy, eV": 1.14, "form": "The guest is on a site of Mo, 0.67 Å from its centre. An atom of Mo lies off the sites, 2.22 Å from the guest."}}, "hops": [{"from": "A", "to": "B", "in which": "the guest moves 2.01 Å and an atom of Mo moves 1.47 Å", "top, eV": 1.33}, {"from": "B", "to": "A", "in which": "the guest moves 2.01 Å and an atom of Mo moves 1.47 Å", "top, eV": 1.33}]}, "run_times": ["r²SCAN relaxation of the perfect supercell, in our DFT code (128 atoms): 72 s on 16 vCPUs (AMD EPYC).", "r²SCAN single points at the full cutoff, on the fine mesh with a search for lower electronic states, and on the coarse mesh, in our DFT code, 4 runs (128 to 129 atoms): 41 to 53 s each on one H100.", "single points in PBEsol, RPBE, optB86b-vdW, in our DFT code, 2 runs (128 to 129 atoms): 12 to 29 s each on one H100.", "relaxations of a reference crystal or molecule in each functional, in our DFT code, 8 runs (1 to 8 atoms): 12 to 364 s each on 8 vCPUs (AMD EPYC, AMD EPYC 9755, Intel Xeon, Intel Xeon Platinum 8488C).", "a search for forms and paths with the learned potential PET-OMat-S 1.0, which only proposes structures (129 atoms): 581 s on 8 vCPUs (Intel Xeon).", "a stretch of the search for the lowest path, which is many r²SCAN relaxations and elastic bands, in our DFT code (129 atoms): 508 s on one H100."]}